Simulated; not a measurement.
{"formula": "Sr4Al5", "space_group": "P6_3/mmc", "property": "orbital make-up of the electronic states", "method": {"name": "r²SCAN, with Löwdin's projections of the states", "program": "our DFT code", "known_error": "In our tests on 61 crystals, our DFT code and VASP agreed within 0.05 eV on a centre and 1 point on a share nine times in ten, but another choice of orbitals often changes a share by 10 to 60% of itself, and typically moves a centre by 0.1 eV, or by 0.3 for an early metal's d and 0.7 for a metal's p."}, "notes": ["Our DFT code projects the states on free atoms' orbitals, made orthogonal by Löwdin's method, and our own script averages over energy, so counts and shares are approximate.", "A shell's centre is the mean energy of the middle 80% of its filled states, over all its element's atoms, and its marks are the means around their 10% and 90% points. Its count includes its share of the bonds, so a formally empty shell has one too.", "Energies are from the Fermi level, and states are counted down to −17 eV. A shell may have gaps between its marks, so its centre is a mean and needn't be a level. Weight in a distant band can pull a mark far out, and the centre too.", "Densities of states are of both spins, and are converged to about 5%, except beside narrow peaks and in dips. Those at the Fermi level are averaged over about 0.1 eV, so beside a steep edge they take in its tail.", "The rest of the states lies in shells that aren't named, such as most elements' outer s, or in no orbital, as between the atoms. Most metals' empty p shells aren't projected on, so their neighbours' counts and shares take in part of that weight.", "The empty d shell of Sr is projected on for the shares, and not for the counts.", "The d shell of Sr is wide enough to take in part of the neighbours' states, so its weight at the Fermi level can be too high."], "structure": {"cell": {"a": 5.879, "c": 17.274}, "sites": [["Sr", "4e", 0, 0, 0.1437], ["Sr", "4f", "1/3", "2/3", 0.0674], ["Al", "4f", "1/3", "2/3", 0.6281], ["Al", "6h", 0.4941, 0.9882, 0.25]], "relaxed_in": "r²SCAN", "starting_structure": "a guess, made by putting other elements into another crystal's structure, and relaxing or resizing it with learned potentials"}, "values": {"filled_shells": {"Al 3p": {"electrons_per_atom": 2.7, "centre_eV": -2.3, "lower_mark_eV": -5.9, "upper_mark_eV": -0.6}}, "states_at_the_fermi_level_per_eV_per_atom": 0.5, "mean_states_per_eV_per_atom_in_ranges_from_the_fermi_level": {"−1.5 to 0 eV": 0.58, "−0.3 to 0 eV": 0.43, "0 to 0.3 eV": 0.35, "0 to 1.5 eV": 0.55}, "shares_at_the_fermi_level_percent": {"Sr 4d": 52, "Al 3p": 32, "the rest": 16}, "states_at_the_fermi_level_per_eV_per_atom_of_its_element": {"Sr 4d": 0.58, "Al 3p": 0.29}}, "ground_state": {"method": "r²SCAN", "program": "our DFT code", "energy_above_hull_meV_per_atom": 0, "magnetic_order": "none"}, "notes_on_the_results": {"notes": ["Within 1.5 eV of the Fermi level the density of states, per eV and atom and averaged over about 0.1 eV, is highest (1.02) at −1.30 eV. It stays above half of that from −1.63 to −1.02 eV, which reaches beyond those 1.5 eV. Within 1.5 eV of the Fermi level it is lowest (0.24) at +0.30 eV."]}, "run_times": {"this_property": ["Our DFT code, r²SCAN single point with density of states, 2 runs (18 atoms, 147 k-points, 676-point k-mesh for the density of states): 25 to 28 s each on 16 vCPUs.", "Of these, the runs added for the analysis of the shells (methods run: r²SCAN) used 6.7 vCPU-minutes.", "Of these, the runs added for the analysis of the Fermi level (methods run: r²SCAN) used 7.5 vCPU-minutes.", "A calculation may also rest on runs that weren't added for it."]}}